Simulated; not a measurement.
{"property": "nucleation of a metal on a surface: a small cluster, flat against heaped", "metal": "Bi", "atoms": 4, "substrate": "monolayer MoTe₂", "series": ["Bi clusters on monolayer MoTe₂, by the number of atoms", "Clusters of 4 atoms on monolayer MoTe₂, by the metal", "Clusters of 4 Bi atoms, by the substrate"], "slab": "It's one free-standing layer. Its cell has 48 atoms.", "method": "Plane-wave PAW DFT, with a dipole correction, a 2×2 k-mesh and 0.03 eV of Gaussian smearing, from which the energies are extrapolated to none. r²SCAN+rVV10 (cutoff 450 eV) chose the structures. PBEsol (420 eV) and rev-vdW-DF2 (420 eV) relaxed those again wherever they give a value, with no wider search. Each of these has its own lattice constant. HSE06+D3(BJ) (420 eV) gives single points on r²SCAN+rVV10's structures. In the DFT code each final energy had a search for lower electronic states with collinear spins, which doesn't try every magnetic order. There is no spin–orbit, zero-point or thermal term, and no vibrations were calculated. The free atom is in each method's lowest state, which needn't be the real atom's.", "search": "The learned potentials PET-MAD-S v1.6.0 and PET-OMat-S v1.0.0 (with D3) and a third one relaxed 450 random, grown and altered starts, and any that split or came within 4.3 Å of its periodic image was dropped. r²SCAN+rVV10 at 450 eV on a 1×1 k-mesh shifted off Γ began to relax 15 of their low structures, and went on with 8, of which 4 had the full settings. A potential also chose some of the relaxations' steps, but every structure here ends on DFT's own forces (at most 0.06 eV/Å, or 0.08 in the other relaxed methods).", "definitions": "A cluster is heaped if an atom sits on top of others, or stands over 1.2 Å above one and clearly further from the slab, so an upright one counts. Any other is called flat, and can be tilted, puckered or even three-dimensional. Either may be a saddle. One under which a bond of the slab has parted counts apart, as reacted. Reactions, alloying and defects weren't searched for. But for their difference, the energies are of the lower of flat and heaped, and a positive binding is a gain.", "known_errors": "This method missed our own marks against measurements. In r²SCAN+rVV10, dimers' binding on metals had a median error of 47% (0.09 eV; always guessing the measured median gives 34%), too strong in 6 of 14, with the right sign in 10 of 11 changes over 0.1 eV. Lone atoms' binding, nearly all on metals, had a median error of 26% (0.53 eV; always guessing the measured median gives 15%), too strong in 21 of 26, with the right sign in 48 of 62 changes over 0.1 eV. Whether the flat cluster of six is the lower gave the observed wetting in 50 of 59 pairs, and wrongly said 'wets' in 9 and 'does not wet' in 0, while guessing that metals alone are wetted gets 50. No nitride, silica or passivated face was among these. A search of twice the effort from another seed, on 25 random pairs of this sort, ended over 0.1 eV lower for 8 of 129 structures and as much higher for 1 (by at most 1.2 eV, or 11% of that one's binding against free atoms). It found 6 forms that the first hadn't, and missed 3. With a denser mesh (and a metal one layer thicker) or a wider sheet, the binding per atom of 12 clusters of four against free atoms moved by at most 0.09 eV (2%). Heaped less flat moved by at most 0.11 eV (10% of its mean size), but for one case whose new search missed the lowest heap, by 2.0 eV.", "energies_eV": {"heaped less flat, for the whole cluster (positive if flat is lower)": {"r²SCAN+rVV10": -1.4, "PBEsol": -1.64, "rev-vdW-DF2": -1.5, "HSE06+D3(BJ)": -1.32}, "binding per atom, against lone adatoms": {"r²SCAN+rVV10": 1.76, "PBEsol": 2.03, "rev-vdW-DF2": 1.94, "HSE06+D3(BJ)": 1.72}, "binding of the last atom, against a lone adatom": {"r²SCAN+rVV10": 2.97, "PBEsol": 3.3, "rev-vdW-DF2": 3.11}, "binding per atom, against free atoms": {"r²SCAN+rVV10": 2.13, "PBEsol": 2.49, "rev-vdW-DF2": 2.4, "HSE06+D3(BJ)": 2.4}, "binding against two clusters, of 2 and 2 atoms": {"r²SCAN+rVV10": 3.14, "PBEsol": 3.17, "rev-vdW-DF2": 2.81, "HSE06+D3(BJ)": 3.04}}, "agreement_on_the_sign": {"heaped less flat, for the whole cluster (positive if flat is lower)": "all 4 methods agree", "binding per atom, against lone adatoms": "all 4 methods agree"}, "structures_in_r²SCAN+rVV10": {"surface_cell_ang": [[14.16, 0.0], [7.08, 12.26]], "flat": {"shape": "three-dimensional", "raised_atoms": 0, "distances_between_neighbours_ang": [2.94, 2.94, 2.94, 2.94], "each_atom's_nearest_in_the_slab_ang": ["Te 3.78", "Te 4.30", "Te 4.24", "Te 3.73"], "heights_over_the_clean_slab's_highest_atom_but_H_ang": [3.24, 4.02, 3.97, 3.31], "largest_move_of_a_slab_atom_but_H_ang": 0.01, "bader_charge_e": 0.12, "atoms'_Hirshfeld_moments_muB": [-0.6, 0.7, 0.7, -0.7], "moment_of_the_cell_muB": 0.0, "highest_filled_and_lowest_empty_level_on_the_mesh_from_the_vacuum_eV": [-4.79, -3.84], "binding_within_the_cluster_lifted_off_and_frozen_eV": 6.26, "binding_of_that_frozen_cluster_to_the_slab_eV": 0.86, "distance_to_its_periodic_image_ang": 10.1, "atoms_from_its_middle_ang": ["Bi -1.72 0.97 -0.40", "Bi -1.01 -1.77 0.39", "Bi 1.00 1.78 0.34", "Bi 1.73 -0.99 -0.33"], "nearest_slab_atoms_ang": ["Te 0.24 -0.16 -3.65", "Te -1.53 2.91 -3.64", "Te -3.31 -0.17 -3.64", "Te 3.78 -0.17 -3.64", "Te 2.01 -3.23 -3.64"]}, "heaped": {"shape": "three-dimensional", "raised_atoms": 1, "distances_between_neighbours_ang": [2.98, 2.98, 2.98, 2.99, 2.99, 2.99], "each_atom's_nearest_in_the_slab_ang": ["Te 6.07", "Te 4.01", "Te 4.01", "Te 4.01"], "heights_over_the_clean_slab's_highest_atom_but_H_ang": [6.05, 3.6, 3.6, 3.6], "largest_move_of_a_slab_atom_but_H_ang": 0.03, "bader_charge_e": 0.1, "atoms'_Hirshfeld_moments_muB": [0.0, 0.0, 0.0, 0.0], "moment_of_the_cell_muB": 0.0, "highest_filled_and_lowest_empty_level_on_the_mesh_from_the_vacuum_eV": [-5.02, -3.65], "binding_within_the_cluster_lifted_off_and_frozen_eV": 7.84, "binding_of_that_frozen_cluster_to_the_slab_eV": 0.69, "distance_to_its_periodic_image_ang": 11.2, "atoms_from_its_middle_ang": ["Bi 0.00 0.00 1.83", "Bi 0.02 1.72 -0.61", "Bi -1.50 -0.84 -0.61", "Bi 1.48 -0.87 -0.61"], "nearest_slab_atoms_ang": ["Te 0.00 0.00 -4.24", "Te 1.77 -3.06 -4.21", "Te -3.54 0.00 -4.21", "Te 1.76 3.07 -4.21", "Te 3.54 0.00 -4.21", "Te -1.77 -3.06 -4.21", "Te -1.77 3.07 -4.21"]}}, "states_in_HSE06+D3(BJ)": {"flat": {"moment_of_the_cell_muB": 0.0, "highest_filled_and_lowest_empty_level_on_the_mesh_from_the_vacuum_eV": [-4.89, -3.7]}, "heaped": {"moment_of_the_cell_muB": 0.0, "highest_filled_and_lowest_empty_level_on_the_mesh_from_the_vacuum_eV": [-5.19, -3.46]}, "clean slab": {"band_edges_from_the_vacuum_on_a_3x3_mesh_through_Gamma_eV": [-5.21, -3.7]}, "D3's_part_of_heaped_less_flat_which_can_jump_with_coordination_eV": 0.32}, "lone_adatom": {"binding_against_the_free_atom_eV": {"r²SCAN+rVV10": 0.37, "PBEsol": 0.46, "rev-vdW-DF2": 0.46, "HSE06+D3(BJ)": 0.67}, "in_r²SCAN+rVV10": {"each_atom's_nearest_in_the_slab_ang": ["Te 3.54"], "heights_over_the_clean_slab's_highest_atom_but_H_ang": [2.91], "largest_move_of_a_slab_atom_but_H_ang": 0.02, "bader_charge_e": 0.08, "atoms'_Hirshfeld_moments_muB": [2.4], "moment_of_the_cell_muB": 3.0, "highest_filled_and_lowest_empty_level_on_the_mesh_from_the_vacuum_eV": [-4.84, -3.79]}}, "free_atom's_unpaired_electrons": {"r²SCAN+rVV10": 3.0, "PBEsol": 3.0, "rev-vdW-DF2": 3.0, "HSE06+D3(BJ)": 3.0}, "clean_slab_in_r²SCAN+rVV10": {"band_edges_from_the_vacuum_on_a_3x3_mesh_through_Gamma_eV": [-5.07, -3.9]}, "other_runs": "Those of the lone adatom, the clean slab and the other references are in this pair's record of two atoms, and each smaller cluster's in its own.", "run_times": ["relaxations with a learned potential, and not DFT, 5 runs (52 atoms): 1 to 24 s each on one shared H100.", "search for a cluster's structures on the learned potential PET-MAD-S v1.6.0 (52 atoms): 318 s on 8 vCPUs (AMD EPYC).", "search for a cluster's structures on the learned potential PET-OMat-S v1.0.0 (52 atoms): 143 s on 8 vCPUs (Intel Xeon).", "r²SCAN+rVV10 points of a first look at a cluster, in the DFT code, 6 runs (52 atoms): 11 to 16 s each on one H100.", "r²SCAN+rVV10 points of a first look at a cluster (first steps chosen on PET-MAD-S v1.6.0, corrected to them), in the DFT code, 3 runs (52 atoms): 18 to 19 s each on one H100.", "r²SCAN+rVV10 points of a first look at a cluster (first steps chosen on PET-OMat-S v1.0.0, corrected to them), in the DFT code, 6 runs (52 atoms): 17 to 18 s each on one H100.", "r²SCAN+rVV10 points that relax a cluster (first steps chosen on PET-OMat-S v1.0.0, corrected to them), in the DFT code (52 atoms): 23 s on one H100.", "r²SCAN+rVV10 points that relax a cluster, in the DFT code, 3 runs (52 atoms): 9 to 11 s each on one H100.", "r²SCAN+rVV10 points that relax a cluster (first steps chosen on PET-MAD-S v1.6.0, corrected to them), in the DFT code (52 atoms): 16 s on one H100.", "r²SCAN+rVV10 points that relax a cluster, with the search for lower states (first steps chosen on PET-OMat-S v1.0.0, corrected to them), in the DFT code, 3 runs (52 atoms): 28 to 57 s each on one H100.", "r²SCAN+rVV10 points that relax a cluster, with the search for lower states, in the DFT code (52 atoms): 25 s on one H100.", "PBEsol points that relax a cluster, with the search for lower states (first steps chosen on PET-OMat-S v1.0.0, corrected to them), in the DFT code (52 atoms): 32 s on one H100.", "rev-vdW-DF2 points that relax a cluster, with the search for lower states (first steps chosen on PET-OMat-S v1.0.0, corrected to them), in the DFT code (52 atoms): 30 s on one H100.", "HSE06+D3(BJ) single point of a cluster on its slab, with the search for lower states, in the DFT code, 2 runs (52 atoms): 55 to 106 s each on one H100.", "r²SCAN+rVV10 single points of a cluster lifted off its slab, with the search for lower states, in the DFT code, 2 runs (4 atoms): 10 to 13 s each on one H100.", "PBEsol points that relax a cluster, with the search for lower states, in the DFT code (52 atoms): 17 s on one H100.", "rev-vdW-DF2 points that relax a cluster, with the search for lower states, in the DFT code (52 atoms): 16 s on one H100."]}